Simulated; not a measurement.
{"formula": "MgCu5In7", "space_group": "Imm2", "property": "Bader charges", "method": {"name": "r²SCAN, with Bader's analysis of the density", "program": "our DFT code", "known_error": "In our tests on over 100 crystals, our DFT code's and VASP's mean charges of an element differed by 0.01 e in the median, and by about 0.3 e at most, in perchlorates, where our DFT code's match a calculation with all the electrons."}, "notes": ["Sites are numbered by element in the order of the structure's list, and are given only where an element's atoms differ by 0.05 e or more.", "A Bader charge is not an oxidation state: in a salt it's usually smaller, and in an alloy it also counts how the atoms share the space.", "Our own script averages the atoms' charges, and gives any maximum of the density on a bond between two like atoms of a non-metal or metalloid to those atoms.", "Electrons between the atoms, as in an electride, count as an atom's unless the density has a maximum there."], "caution": "The crystal's structure or ground state is in some doubt; see the notes after the results.", "structure": {"cell": {"a": 5.537, "b": 9.036, "c": 9.74}, "sites": [["Mg", "2a", 0, 0, 0], ["Cu", "2b", 0, 0.5, 0.333], ["Cu", "8e", 0.2388, 0.2357, 0.8489], ["In", "2a", 0, 0, 0.4118], ["In", "2a", 0, 0, 0.7126], ["In", "2b", 0, 0.5, 0.8376], ["In", "4d", 0, 0.3272, 0.5782], ["In", "4d", 0, 0.3158, 0.1097]], "relaxed_in": "r²SCAN", "starting_structure": "a guess, made by putting other elements into a known structure and scaling its cell"}, "values": {"mean_charges_e": {"Mg": 1.54, "Cu": -0.3, "In": -0.01}, "charges_of_unlike_sites_e": {"Cu1": -0.24, "Cu2": -0.31, "In1": 0.11, "In2": -0.08, "In3": 0.01, "In4": -0.04, "In5": -0.01}, "mean_basin_volumes_Å3": {"Mg": 7.6, "Cu": 15.4, "In": 22.7}}, "ground_state": {"method": "r²SCAN", "program": "our DFT code", "energy_above_hull_meV_per_atom": 102, "magnetic_order": "none"}, "notes_on_the_results": {"notes": ["The remaining notes are on the crystal's structure and ground state.", "The crystal's relaxation moved far from the starting structure."]}, "run_times": {"this_property": ["Our DFT code, r²SCAN single point with Bader charges (13 atoms, 360 k-points): 49 s on 16 vCPUs (Intel Xeon)."]}}